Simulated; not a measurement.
{"series": "Wet etching by NH₂O⁻, with 3 further water molecules: Ge–GeH₃, with OH or GeH₃ on the centre", "what_changes": "the number of GeH₃ groups on the centre", "about": "These values are gathered from the members' own records, and the series may have further members that aren't given here. A pair of members is compared in the methods that have both. The methods disagree on it if two put it in opposite orders, each by more than any stated margin, and it's otherwise too close to tell if one is within that margin. Signs are counted likewise. A percentage is null where the mean size is within the margin. Agreement between methods doesn't show that they're right.", "quantities": [{"quantity": "the free-energy barrier at 25 °C, in kJ/mol, as the largest rise from the separate reactants, their complex or an intermediate", "methods_and_checks": ["Each cluster is a free molecule, whose name gives the bond that breaks after a dash, or as atoms 1 and 2 of its SMILES, and one step's rate isn't a film's etch rate. The functionals' values are def2-TZVPD single points by PySCF 2.15.1, in SMD water unless another continuum is named, on B3LYP-D4's structures, which a learned potential proposed, and with B3LYP-D4's vibrations. Any CCSD(T) is Psi4 1.11's DLPNO, with MP2's correction to the basis limit and ωB97M-V's solvation. The separate reactants are the cluster alone, and the etchant with its waters, each at 1 mol/L but for water, which is pure. Every method's barrier is along the path whose top is the lowest found by ωB97M-V, though it may start from a minimum beside that path, and every method's highest free energy is on that same path, which needn't be the lowest by the other methods. These calculations missed their check against measurements. ωB97M-V's barriers are 13 kJ/mol (17%) off on average for molecules in water, and order 49 of 53 clearly different pairs rightly, but its differences are about as far off as the measured ones are large. Against films' etch rates it's 27 kJ/mol (30%) off for Si, Ge and their compounds, and 44 (54%) too low for metals' oxides. It orders only 24 of 35 clear pairs of films rightly, and wrongly makes nitride faster than silica in dilute HF, and Ge slower than Si in H₂O₂."], "members": [{"member": "Ge(OH)₃–GeH₃", "note": "Associative.", "ωB97M-V": 87.1, "PBE0-D3(BJ)": 85.3, "r²SCAN-D4": 81.3, "LC-ωPBE-D3(BJ)": 100.0, "ωB97M-V in C-PCM": 74.3}, {"member": "Ge(GeH₃)(OH)₂–GeH₃", "note": "Associative.", "ωB97M-V": 78.0, "PBE0-D3(BJ)": 76.7, "r²SCAN-D4": 66.3, "LC-ωPBE-D3(BJ)": 87.7, "ωB97M-V in C-PCM": 67.4}, {"member": "Ge(GeH₃)₂(OH)–GeH₃", "note": "Associative.", "ωB97M-V": 87.0, "PBE0-D3(BJ)": 87.1, "r²SCAN-D4": 71.8, "LC-ωPBE-D3(BJ)": 97.8, "ωB97M-V in C-PCM": 76.3}, {"member": "Ge(GeH₃)₃–GeH₃", "note": "Direct.", "ωB97M-V": 138.6, "PBE0-D3(BJ)": 140.5, "r²SCAN-D4": 129.3, "LC-ωPBE-D3(BJ)": 150.5, "ωB97M-V in C-PCM": 145.6}], "agreement": {"margin": 4.0, "all methods": {"on_each_member's_sign": {"agree": 4, "disagree": 0}, "on_each_pair's_order": {"agree": 5, "disagree": 0, "too_close_to_tell": 1}}, "PBE0-D3(BJ) against ωB97M-V": {"on_each_member's_sign": {"agree": 4, "disagree": 0}, "on_each_pair's_order": {"agree": 5, "disagree": 0, "too_close_to_tell": 1}, "mean_difference": -0.275, "mean_absolute_difference_as_percent_of_the_mean_size": 1.3, "mean_absolute_difference_in_changes_between_members_as_percent_of_their_mean_size": 6.9}, "r²SCAN-D4 against ωB97M-V": {"on_each_member's_sign": {"agree": 4, "disagree": 0}, "on_each_pair's_order": {"agree": 5, "disagree": 0, "too_close_to_tell": 1}, "mean_difference": -10.5, "mean_absolute_difference_as_percent_of_the_mean_size": 10.7, "mean_absolute_difference_in_changes_between_members_as_percent_of_their_mean_size": 16.8}, "LC-ωPBE-D3(BJ) against ωB97M-V": {"on_each_member's_sign": {"agree": 4, "disagree": 0}, "on_each_pair's_order": {"agree": 5, "disagree": 0, "too_close_to_tell": 1}, "mean_difference": 11.3, "mean_absolute_difference_as_percent_of_the_mean_size": 11.6, "mean_absolute_difference_in_changes_between_members_as_percent_of_their_mean_size": 5.9}, "ωB97M-V in C-PCM against ωB97M-V": {"on_each_member's_sign": {"agree": 4, "disagree": 0}, "on_each_pair's_order": {"agree": 5, "disagree": 0, "too_close_to_tell": 1}, "mean_difference": -6.77, "mean_absolute_difference_as_percent_of_the_mean_size": 10.5, "mean_absolute_difference_in_changes_between_members_as_percent_of_their_mean_size": 32.7}}}, {"quantity": "the path's highest free energy above the separate reactants at 25 °C, in kJ/mol", "methods_and_checks": ["Each cluster is a free molecule, whose name gives the bond that breaks after a dash, or as atoms 1 and 2 of its SMILES, and one step's rate isn't a film's etch rate. The functionals' values are def2-TZVPD single points by PySCF 2.15.1, in SMD water unless another continuum is named, on B3LYP-D4's structures, which a learned potential proposed, and with B3LYP-D4's vibrations. Any CCSD(T) is Psi4 1.11's DLPNO, with MP2's correction to the basis limit and ωB97M-V's solvation. The separate reactants are the cluster alone, and the etchant with its waters, each at 1 mol/L but for water, which is pure. Every method's barrier is along the path whose top is the lowest found by ωB97M-V, though it may start from a minimum beside that path, and every method's highest free energy is on that same path, which needn't be the lowest by the other methods. These calculations missed their check against measurements. ωB97M-V's barriers are 13 kJ/mol (17%) off on average for molecules in water, and order 49 of 53 clearly different pairs rightly, but its differences are about as far off as the measured ones are large. Against films' etch rates it's 27 kJ/mol (30%) off for Si, Ge and their compounds, and 44 (54%) too low for metals' oxides. It orders only 24 of 35 clear pairs of films rightly, and wrongly makes nitride faster than silica in dilute HF, and Ge slower than Si in H₂O₂."], "members": [{"member": "Ge(OH)₃–GeH₃", "ωB97M-V": 87.1, "PBE0-D3(BJ)": 81.6, "r²SCAN-D4": 76.5, "LC-ωPBE-D3(BJ)": 100.0, "ωB97M-V in C-PCM": 64.0}, {"member": "Ge(GeH₃)(OH)₂–GeH₃", "ωB97M-V": 78.0, "PBE0-D3(BJ)": 75.5, "r²SCAN-D4": 62.6, "LC-ωPBE-D3(BJ)": 87.7, "ωB97M-V in C-PCM": 61.8}, {"member": "Ge(GeH₃)₂(OH)–GeH₃", "ωB97M-V": 87.0, "PBE0-D3(BJ)": 87.1, "r²SCAN-D4": 71.8, "LC-ωPBE-D3(BJ)": 97.8, "ωB97M-V in C-PCM": 76.3}, {"member": "Ge(GeH₃)₃–GeH₃", "ωB97M-V": 138.6, "PBE0-D3(BJ)": 140.5, "r²SCAN-D4": 129.3, "LC-ωPBE-D3(BJ)": 150.5, "ωB97M-V in C-PCM": 145.6}], "agreement": {"margin": 4.0, "all methods": {"on_each_member's_sign": {"agree": 4, "disagree": 0}, "on_each_pair's_order": {"agree": 4, "disagree": 1, "too_close_to_tell": 1}}, "PBE0-D3(BJ) against ωB97M-V": {"on_each_member's_sign": {"agree": 4, "disagree": 0}, "on_each_pair's_order": {"agree": 5, "disagree": 0, "too_close_to_tell": 1}, "mean_difference": -1.5, "mean_absolute_difference_as_percent_of_the_mean_size": 2.6, "mean_absolute_difference_in_changes_between_members_as_percent_of_their_mean_size": 13.6}, "r²SCAN-D4 against ωB97M-V": {"on_each_member's_sign": {"agree": 4, "disagree": 0}, "on_each_pair's_order": {"agree": 5, "disagree": 0, "too_close_to_tell": 1}, "mean_difference": -12.6, "mean_absolute_difference_as_percent_of_the_mean_size": 12.9, "mean_absolute_difference_in_changes_between_members_as_percent_of_their_mean_size": 12.6}, "LC-ωPBE-D3(BJ) against ωB97M-V": {"on_each_member's_sign": {"agree": 4, "disagree": 0}, "on_each_pair's_order": {"agree": 5, "disagree": 0, "too_close_to_tell": 1}, "mean_difference": 11.3, "mean_absolute_difference_as_percent_of_the_mean_size": 11.6, "mean_absolute_difference_in_changes_between_members_as_percent_of_their_mean_size": 5.9}, "ωB97M-V in C-PCM against ωB97M-V": {"on_each_member's_sign": {"agree": 4, "disagree": 0}, "on_each_pair's_order": {"agree": 4, "disagree": 0, "too_close_to_tell": 2}, "mean_difference": -10.8, "mean_absolute_difference_as_percent_of_the_mean_size": 14.6, "mean_absolute_difference_in_changes_between_members_as_percent_of_their_mean_size": 52.7}}}]}